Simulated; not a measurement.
{"formula": "Y6Mg23Sb", "space_group": "Fm-3m", "property": "Bader charges", "method": {"name": "r²SCAN, with Bader's analysis of the density", "program": "our DFT code", "known_error": "In our tests on over 100 crystals, our DFT code's and VASP's mean charges of an element differed by 0.01 e in the median, and by about 0.3 e at most, in perchlorates, where our DFT code's match a calculation with all the electrons."}, "notes": ["Sites are numbered by element in the order of the structure's list, and are given only where an element's atoms differ by 0.05 e or more.", "A Bader charge is not an oxidation state: in a salt it's usually smaller, and in an alloy it also counts how the atoms share the space.", "Our own script averages the atoms' charges, and gives any maximum of the density on a bond between two like atoms of a non-metal or metalloid to those atoms.", "Electrons between the atoms, as in an electride, count as an atom's unless the density has a maximum there.", "The values leave out spin–orbit coupling."], "values": {"mean_charges_e": {"Y": 1.33, "Mg": -0.26, "Sb": -2.11}, "charges_of_unlike_sites_e": {"Mg1": -0.01, "Mg2": 0.19, "Mg3": 0.35, "Mg4": -1.22}, "mean_basin_volumes_Å3": {"Y": 21.7, "Mg": 24.6, "Sb": 43.2}}, "structure": {"cell": {"a": 14.349}, "sites": [["Y", "24e", 0.2892, 0, 0], ["Mg", "4a", 0, 0, 0], ["Mg", "24d", 0, 0.25, 0.25], ["Mg", "32f", 0.1219, 0.1219, 0.1219], ["Mg", "32f", 0.3315, 0.3315, 0.3315], ["Sb", "4b", 0.5, 0.5, 0.5]], "relaxed_in": "r²SCAN", "starting_structure": "a guess, made by putting other elements into another crystal's structure, and relaxing or resizing it with learned potentials"}, "ground_state": {"method": "r²SCAN", "program": "our DFT code", "energy_above_hull_meV_per_atom": 0, "magnetic_order": "none"}, "run_times": {"this_property": ["Our DFT code, r²SCAN single point with Bader charges (30 atoms, 5×5×5 k-mesh): 30 s on 16 vCPUs (Intel Xeon)."]}}